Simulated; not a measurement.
{"material": "amorphous Si₅₄Mg₄₀Ti₆ oxynitride with 25% N", "family": "silicate, aluminate and oxynitride glasses", "design": {"Al": 0, "Mg": 40, "Sr": 0, "La": 0, "Y": 0, "Sc": 0, "Ta": 0, "Ti": 6, "nitrogen": 25}, "nominal_atomic_percent": {"Si": 22.29, "Mg": 16.51, "Ti": 2.48, "O": 44.04, "N": 14.68}, "method": "One small cell of this glass, which a learned potential quenched from the melt. r²SCAN in the DFT code relaxed the atoms without spin, in a cell whose volume the potential had set, and HSE06 was run on the result. A gap lies between a cell's highest filled and lowest empty levels at Γ, so tail and defect states count. The formation energy is from the elements' crystals and O₂ and N₂ molecules, with no correction. The quench is many orders of magnitude faster than any real melt's, and the glass has no hydrogen or pores, so a deposited film may be denser or lighter. This composition may crystallise, unmix or lose nitrogen when it is really melted.", "check_against_measurements": "None of these values has been checked against measurements.", "atoms_in_the_cell": {"Mg": 14, "N": 12, "O": 36, "Si": 18, "Ti": 2}, "shows_crystalline_order": false, "formation_energy_ev_per_atom": -2.446, "r2scan_gap_ev": 2.204, "hse06_gap_ev": 3.364, "relaxation": {"converged": true, "steps": 7, "energy_change_ev": -0.169, "largest_force_left_ev_per_angstrom": 0.039}, "structure_from_the_learned_potential": {"cubic_cell_side_angstrom": 10.007, "positions_angstrom": {"Mg": [[5.283, 0.89, 8.649], [2.808, 4.974, 5.895], [3.46, 5.335, 2.468], [8.577, 9.489, 3.332], [5.99, 4.095, 3.507], [5.917, 8.009, 7.647], [0.619, 9.353, 5.381], [6.738, 5.444, 9.861], [6.606, 5.248, 6.878], [1.131, 8.597, 1.337], [7.62, 1.031, 6.68], [0.547, 6.676, 3.355], [1.176, 0.887, 9.457], [9.002, 4.359, 1.892]], "N": [[7.475, 0.352, 1.438], [4.105, 8.997, 7.978], [3.787, 6.871, 6.069], [1.152, 2.711, 8.315], [8.469, 1.932, 9.699], [3.765, 3.584, 7.13], [4.824, 4.823, 0.568], [2.814, 0.637, 3.202], [6.579, 7.161, 5.775], [1.14, 3.462, 5.643], [4.336, 3.056, 2.441], [2.543, 5.112, 8.993]], "O": [[0.643, 0.71, 6.678], [7.472, 3.139, 2.134], [0.372, 6.815, 9.26], [2.173, 5.14, 3.974], [6.975, 9.804, 8.231], [0.711, 0.653, 1.374], [4.507, 8.353, 3.93], [9.368, 7.742, 4.691], [6.018, 3.936, 5.541], [7.725, 5.828, 1.509], [7.618, 7.93, 9.979], [5.855, 2.205, 0.256], [6.692, 8.181, 2.413], [7.876, 9.587, 5.364], [5.005, 5.81, 3.745], [1.478, 8.01, 7.218], [5.849, 1.796, 7.055], [1.648, 6.099, 1.457], [0.047, 4.417, 0.176], [8.91, 2.545, 6.964], [3.448, 2.557, 9.7], [8.819, 7.735, 7.211], [9.877, 9.322, 9.017], [3.816, 7.217, 0.088], [1.113, 2.819, 2.902], [5.433, 6.136, 8.397], [7.773, 4.626, 8.423], [9.326, 7.955, 2.038], [0.137, 0.491, 3.855], [4.391, 2.026, 4.904], [2.36, 9.357, 9.998], [9.692, 4.874, 3.592], [1.876, 8.181, 3.201], [5.026, 9.482, 0.511], [5.385, 0.583, 2.949], [2.674, 9.252, 5.5]], "Si": [[4.964, 2.843, 6.201], [4.186, 1.645, 3.348], [8.092, 7.984, 5.695], [2.712, 3.444, 8.441], [7.361, 2.009, 0.99], [6.009, 9.598, 1.859], [4.578, 3.172, 0.777], [3.779, 8.757, 9.641], [3.036, 9.061, 3.897], [7.882, 7.422, 1.499], [4.122, 5.784, 9.383], [0.561, 2.304, 6.702], [0.972, 3.985, 4.083], [1.187, 1.173, 2.825], [5.018, 7.023, 4.856], [0.141, 7.948, 8.143], [3.096, 8.244, 6.767], [1.191, 5.59, 9.999]], "Ti": [[8.14, 9.785, 9.615], [9.115, 3.364, 8.731]]}}, "structure_relaxed_by_dft": {"cubic_cell_side_angstrom": 10.007, "positions_angstrom": {"Mg": [[5.273, 0.911, 8.653], [2.804, 4.948, 5.88], [3.46, 5.323, 2.478], [8.578, 9.475, 3.341], [5.979, 4.101, 3.495], [5.968, 7.997, 7.711], [0.627, 9.362, 5.364], [6.708, 5.357, 9.884], [6.563, 5.21, 6.899], [1.135, 8.621, 1.369], [7.65, 1.061, 6.649], [0.582, 6.655, 3.386], [1.22, 0.916, 9.492], [9.024, 4.373, 1.877]], "N": [[7.475, 0.374, 1.431], [4.127, 8.977, 7.987], [3.778, 6.851, 6.057], [1.169, 2.693, 8.291], [8.461, 1.927, 9.707], [3.787, 3.575, 7.132], [4.822, 4.801, 0.584], [2.806, 0.625, 3.191], [6.577, 7.149, 5.792], [1.153, 3.431, 5.619], [4.311, 3.058, 2.462], [2.55, 5.099, 9.003]], "O": [[0.527, 0.702, 6.655], [7.461, 3.182, 2.118], [0.36, 6.808, 9.252], [2.167, 5.132, 3.967], [7.012, 9.836, 8.24], [0.714, 0.664, 1.369], [4.506, 8.36, 3.941], [9.381, 7.756, 4.702], [6.005, 3.915, 5.524], [7.756, 5.863, 1.451], [7.6, 8.018, 9.968], [5.841, 2.205, 0.26], [6.699, 8.187, 2.394], [7.837, 9.583, 5.355], [5.019, 5.827, 3.74], [1.497, 8.005, 7.24], [5.866, 1.786, 7.053], [1.624, 6.098, 1.453], [0.045, 4.409, 0.141], [8.916, 2.605, 6.98], [3.44, 2.531, 9.698], [8.826, 7.758, 7.212], [9.9, 9.335, 9.023], [3.813, 7.2, 0.125], [1.097, 2.821, 2.879], [5.444, 6.138, 8.431], [7.753, 4.584, 8.441], [9.32, 7.988, 2.028], [0.135, 0.489, 3.845], [4.376, 1.996, 4.912], [2.364, 9.342, 0.008], [9.693, 4.874, 3.585], [1.876, 8.172, 3.223], [5.013, 9.478, 0.51], [5.407, 0.594, 2.942], [2.678, 9.269, 5.509]], "Si": [[4.967, 2.817, 6.196], [4.176, 1.63, 3.353], [8.093, 7.991, 5.693], [2.716, 3.436, 8.427], [7.35, 2.026, 0.996], [6.014, 9.601, 1.841], [4.552, 3.154, 0.794], [3.773, 8.737, 9.641], [3.036, 9.064, 3.902], [7.895, 7.455, 1.461], [4.124, 5.772, 9.402], [0.564, 2.3, 6.693], [0.97, 3.978, 4.075], [1.173, 1.183, 2.821], [5.018, 7.026, 4.861], [0.149, 7.956, 8.148], [3.103, 8.234, 6.76], [1.186, 5.584, 9.994]], "Ti": [[8.177, 9.844, 9.595], [9.104, 3.363, 8.71]]}}, "run_times": ["a learned potential's quench at 7 K/ps in LAMMPS, 4 melts to a run, 4 runs (395 to 397 atoms): 3,878 to 3,921 s each on 4 vCPUs (AMD EPYC).", "a learned potential's quench of 6 small cells in LAMMPS (80 atoms): 218 s on 4 vCPUs (AMD EPYC).", "r²SCAN relaxation, 6 runs (80 to 82 atoms): 19 to 42 s each on 16 vCPUs (AMD EPYC, Intel Xeon).", "r²SCAN single point, 6 runs (80 to 82 atoms): 6 to 24 s each on 16 vCPUs (AMD EPYC, Intel Xeon).", "HSE06 single point, 6 runs (80 to 82 atoms): 14 to 31 s each on 16 vCPUs (AMD EPYC, Intel Xeon)."]}